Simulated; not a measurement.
{"formula": "Hf6Si2P", "space_group": "P-62m", "property": "plasma frequency and Fermi velocity", "method": {"name": "r²SCAN", "program": "The DFT code and BoltzTraP2 26.3.1", "known_error": "In our tests on 28 metals, its plasma frequencies missed the measured ones by 13% in the median and were mostly too high, most of all in the magnets Fe and FeSn, at 1.7 and 2.6 times the measured."}, "notes": ["BoltzTraP2 interpolated the bands from 120 irreducible k-points. The sums over the Fermi surface are at 300 K, without spin–orbit coupling. The plasma frequency is Drude's, unscreened. All electrons are taken to have one mean free path λ, which isn't calculated. Correlations that make electrons heavier are left out."], "structure": {"cell": {"a": 7.202, "c": 3.695}, "sites": [["Hf", "3f", 0.2545, 0, 0], ["Hf", "3g", 0.5959, 0, 0.5], ["Si", "2c", "1/3", "2/3", 0], ["P", "1b", 0, 0, 0.5]], "relaxed_in": "r²SCAN", "starting_structure": "a guess, made by putting other elements into a structure that a learned potential had relaxed, and scaling its cell"}, "values": {"plasma_frequency_eV": 2.53, "rms_fermi_velocity_1e5_m_per_s": 4.68, "resistivity_times_mean_free_path_1e-16_ohm_m2": 37.0, "lowest_plasma_frequency_eV": 1.65, "highest_plasma_frequency_eV": 3.71, "resistivity_times_mean_free_path_along_best_axis_1e-16_ohm_m2": 17.5, "resistivity_times_mean_free_path_along_worst_axis_1e-16_ohm_m2": 83.7}, "ground_state": {"method": "r²SCAN", "program": "dft", "energy_above_hull_meV_per_atom": 40, "magnetic_order": "none"}, "notes_on_the_results": {"notes": ["The plasma frequency is 1.65 eV in the ab plane and 3.71 along c, with a root mean square of 2.53. On their own k-mesh, these sums have 0.21 states per eV and atom at the Fermi level.", "The resistivity times λ is 83.7 × 10⁻¹⁶ Ω m² in the ab plane and 17.5 along c, with a harmonic mean of 37.0."]}, "run_times": {"this_property": ["r²SCAN single point with band energies, 2 runs (9 atoms, 396 k-points): 44 s (bands at 56 k-points) and 61 s (bands at 120 k-points) on 4 vCPUs (Intel Xeon).", "r²SCAN single point with band energies (9 atoms, 396 k-points, bands at 320 k-points): 24 s on 16 vCPUs (AMD EPYC).", "BoltzTraP2, band interpolation and Boltzmann transport, 2 runs (9 atoms): 3 s (5 bands, 56 irreducible k-points) and 3 s (6 bands, 120 irreducible k-points) on 4 vCPUs (Intel Xeon).", "Together these used 14 vCPU-minutes."]}}